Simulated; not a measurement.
{"formula": "Sr8Rh3TiO16", "space_group": "I-42m", "property": "Bader charges", "method": {"name": "r²SCAN, with Bader's analysis of the density", "program": "our DFT code", "known_error": "In our tests on over 100 crystals, our DFT code's and VASP's mean charges of an element differed by 0.01 e in the median, and by about 0.3 e at most, in perchlorates, where our DFT code's match a calculation with all the electrons."}, "notes": ["Sites are numbered by element in the order of the structure's list, and are given only where an element's atoms differ by 0.05 e or more.", "A Bader charge is not an oxidation state: in a salt it's usually smaller, and in an alloy it also counts how the atoms share the space.", "Our own script averages the atoms' charges, and gives any maximum of the density on a bond between two like atoms of a non-metal or metalloid to those atoms.", "Electrons between the atoms, as in an electride, count as an atom's unless the density has a maximum there.", "The remaining notes are on the crystal's structure and ground state.", "Without a U, r²SCAN can turn an insulating oxide or halide with moments into a metal.", "r²SCAN can give a metal moments that are too large, or that the real one lacks, and can choose the wrong order."], "caution": "The crystal's structure or ground state is in some doubt; see the notes after the results.", "values": {"mean_charges_e": {"Sr": 1.6, "Rh": 1.6, "Ti": 2.3, "O": -1.24}, "charges_of_unlike_sites_e": {"O1": -1.27, "O2": -1.41, "O3": -1.3, "O4": -1.09, "O5": -1.23}, "mean_basin_volumes_Å3": {"Sr": 16.3, "Rh": 10.4, "Ti": 6.6, "O": 13.4}}, "structure": {"cell": {"a": 5.485, "c": 25.431}, "sites": [["Sr", "4e", 0, 0, 0.1761], ["Sr", "4e", 0, 0, 0.3243], ["Sr", "8h", 0, 0.5, 0.072], ["Rh", "2a", 0, 0, 0], ["Rh", "4d", 0, 0.5, 0.25], ["Ti", "2b", 0, 0, 0.5], ["O", "4e", 0, 0, 0.0792], ["O", "4e", 0, 0, 0.4215], ["O", "8h", 0, 0.5, 0.1691], ["O", "8i", 0.2057, 0.2057, 0.25], ["O", "8i", 0.2475, 0.2475, 0.5]], "relaxed_in": "r²SCAN", "starting_structure": "a guess, made by putting other elements into another crystal's structure, and relaxing or resizing it with learned potentials"}, "ground_state": {"method": "r²SCAN", "program": "our DFT code", "energy_above_hull_meV_per_atom": 0, "magnetic_order": "ferromagnetic", "kind_of_order_is_decided_in_this_method": false}, "notes_on_the_results": {"notes": ["The remaining notes are on the crystal's structure and ground state.", "The magnetic order is undecided, since the lowest states are too close to rank with confidence.", "A distortion to a lower symmetry strains the crystal by up to 0.3% and shifts atoms by up to 0.02 Å, which is averaged out in the structure that is given.", "The ground state leaves out spin–orbit coupling, which is strong on Rh, and can change or remove the moments, and with them the order and any gap."]}, "run_times": {"this_property": ["Our DFT code, r²SCAN single point with Bader charges (28 atoms, 243 k-points, spin-polarised): 3.7 min on 16 vCPUs (Intel Xeon)."]}}